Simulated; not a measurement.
{"series": "Adsorption of HfF4 on Si(100)", "what_changes": "how the surface is ended", "about": "These values are gathered from the members' own records, and the series may have further members that aren't given here. A pair of members is compared in the methods that have both. The methods disagree on it if two put it in opposite orders, each by more than any stated margin, and it's otherwise too close to tell if one is within that margin. Signs are counted likewise. A percentage is null where the mean size is within the margin. Agreement between methods doesn't show that they're right.", "quantities": [{"quantity": "adsorption energy, in eV", "methods_and_checks": ["Plane-wave PAW DFT, with one adsorbate in a periodic slab's cell. A learned potential proposed the poses, r²SCAN+rVV10 relaxed the best, and the other functionals took its lowest structure, which they relaxed again on metals and left as it was elsewhere, so another form may be lower in them. Each value is for the lowest structure found in which the adsorbate stays whole, counted from the clean slab and the free adsorbate, and is negative for binding. A member that reacted in every start, or in effect in its lowest structure, is missing. Reactions weren't searched for and no barrier was calculated, so a member with no remark on a lower product may be only metastable too. Members can also differ in their cell, as each one's coverage shows, and unlike surfaces in their slab's thickness and in how fully they're ended."], "members": [{"member": "Si(100)-(2×1), with one Cl on each dimer atom", "note": "0.8 per nm²; Hf bonded to the surface's Cl at 2.92 Å; the search also met a lower product of a reaction, at -0.79 eV in r²SCAN+rVV10; its class is unchecked against measurements", "r²SCAN+rVV10": -0.61, "rev-vdW-DF2": -0.37, "RPBE-D3": -0.09, "HSE06-D3": -0.51, "ωB97M-V": -0.65}, {"member": "Si(100)-(2×1), with one H on each dimer atom", "note": "0.8 per nm²; Hf partly bonded to the surface's H at 2.45 Å; its class is unchecked against measurements", "r²SCAN+rVV10": -0.61, "rev-vdW-DF2": -0.45, "RPBE-D3": -0.38, "HSE06-D3": -0.64, "ωB97M-V": -0.61}, {"member": "Si(100)-(2×1), with one OH and one H on each dimer, and every OH on the same side of the row", "note": "0.8 per nm²; Hf bonded to the surface's O at 2.35 Å, reaching below the outermost atoms; counted from a metastable form of the clean slab; its class is unchecked against measurements", "r²SCAN+rVV10": -1.56, "rev-vdW-DF2": -1.28, "RPBE-D3": -1.01, "HSE06-D3": -1.5, "ωB97M-V": -1.65}], "agreement": {"margin": 0.05, "all methods": {"on_each_member's_sign": {"agree": 3, "disagree": 0}, "on_each_pair's_order": {"agree": 2, "disagree": 0, "too_close_to_tell": 1}}, "rev-vdW-DF2 against r²SCAN+rVV10": {"on_each_member's_sign": {"agree": 3, "disagree": 0}, "on_each_pair's_order": {"agree": 2, "disagree": 0, "too_close_to_tell": 1}, "mean_difference": 0.227, "mean_absolute_difference_as_percent_of_the_mean_size": 24.5, "mean_absolute_difference_in_changes_between_members_as_percent_of_their_mean_size": 12.6}, "RPBE-D3 against r²SCAN+rVV10": {"on_each_member's_sign": {"agree": 3, "disagree": 0}, "on_each_pair's_order": {"agree": 2, "disagree": 0, "too_close_to_tell": 1}, "mean_difference": 0.433, "mean_absolute_difference_as_percent_of_the_mean_size": 46.8, "mean_absolute_difference_in_changes_between_members_as_percent_of_their_mean_size": 33.7}, "HSE06-D3 against r²SCAN+rVV10": {"on_each_member's_sign": {"agree": 3, "disagree": 0}, "on_each_pair's_order": {"agree": 2, "disagree": 0, "too_close_to_tell": 1}, "mean_difference": 0.0433, "mean_absolute_difference_as_percent_of_the_mean_size": 6.8, "mean_absolute_difference_in_changes_between_members_as_percent_of_their_mean_size": 13.7}, "ωB97M-V against r²SCAN+rVV10": {"on_each_member's_sign": {"agree": 3, "disagree": 0}, "on_each_pair's_order": {"agree": 2, "disagree": 0, "too_close_to_tell": 1}, "mean_difference": -0.0433, "mean_absolute_difference_as_percent_of_the_mean_size": 4.7, "mean_absolute_difference_in_changes_between_members_as_percent_of_their_mean_size": 9.5}}}]}